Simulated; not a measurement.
{"property": "nucleation of a metal on a surface: a small cluster, flat against heaped", "metal": "Al", "atoms": 4, "substrate": "bare tetragonal W₂N(001), of the β-Mo₂N type", "series": ["Al clusters on bare tetragonal W₂N(001), of the β-Mo₂N type, by the number of atoms", "Clusters of 4 atoms on bare tetragonal W₂N(001), of the β-Mo₂N type, by the metal", "Clusters of 4 Al atoms, by the substrate"], "slab": "The slab was cut from the bulk crystal, with 4 atomic layers. The lowest 2 are held at the bulk's places. Its cell has 96 atoms. This ordered crystal is a model of the cubic phase, whose N atoms are disordered. So a structure in which the slab's atoms have moved far can count some of that gain as binding.", "method": "Plane-wave PAW DFT, with a dipole correction, a 3×3 k-mesh and 0.15 eV of Gaussian smearing, from which the energies are extrapolated to none. PBEsol (cutoff 510 eV) chose the structures. r²SCAN+rVV10 (510 eV) and RPBE (510 eV) relaxed those again wherever they give a value, with no wider search. All are on r²SCAN+rVV10's lattice. In the DFT code each final energy had a search for lower electronic states with collinear spins, which doesn't try every magnetic order. There is no spin–orbit, zero-point or thermal term, and no vibrations were calculated. The free atom is in each method's lowest state, which needn't be the real atom's.", "search": "The learned potentials PET-MAD-S v1.6.0 and PET-OMat-S v1.0.0 (with D3) and a third one relaxed 450 random, grown and altered starts, and any that split or came within 4.3 Å of its periodic image was dropped. PBEsol at 450 eV on a 2×2 k-mesh shifted off Γ began to relax 13 of their low structures, and went on with 3, of which 2 had the full settings. A potential also chose some of the relaxations' steps, but every structure here ends on DFT's own forces (at most 0.06 eV/Å, or 0.08 in the other relaxed methods).", "definitions": "A cluster is heaped if an atom sits on top of others, or stands over 1.2 Å above one and clearly further from the slab, so an upright one counts. Any other is called flat, and can be tilted, puckered or even three-dimensional. Either may be a saddle. One under which a bond of the slab has parted counts apart, as reacted. Reactions, alloying and defects weren't searched for. But for their difference, the energies are of the lower of flat and heaped, and a positive binding is a gain.", "known_errors": "This method missed our own marks against measurements. In r²SCAN+rVV10, dimers' binding on metals had a median error of 47% (0.09 eV; always guessing the measured median gives 34%), too strong in 6 of 14, with the right sign in 10 of 11 changes over 0.1 eV. Lone atoms' binding, nearly all on metals, had a median error of 26% (0.53 eV; always guessing the measured median gives 15%), too strong in 21 of 26, with the right sign in 48 of 62 changes over 0.1 eV. Whether the flat cluster of six is the lower gave the observed wetting in 50 of 59 pairs, and wrongly said 'wets' in 9 and 'does not wet' in 0, while guessing that metals alone are wetted gets 50. No nitride, silica or passivated face was among these. A search of twice the effort from another seed, on 25 random pairs of this sort, ended over 0.1 eV lower for 8 of 129 structures and as much higher for 1 (by at most 1.2 eV, or 11% of that one's binding against free atoms). It found 6 forms that the first hadn't, and missed 3. With a denser mesh (and a metal one layer thicker) or a wider sheet, the binding per atom of 12 clusters of four against free atoms moved by at most 0.09 eV (2%). Heaped less flat moved by at most 0.11 eV (10% of its mean size), but for one case whose new search missed the lowest heap, by 2.0 eV.", "doubts": ["Some of these results are doubtful; see the notes after them."], "energies_eV": {"heaped less flat, for the whole cluster (positive if flat is lower)": {"PBEsol": 1.58, "r²SCAN+rVV10": 1.66, "RPBE": 1.07}, "binding per atom, against lone adatoms": {"PBEsol": 0.04, "r²SCAN+rVV10": 0.08, "RPBE": 0.05}, "binding of the last atom, against a lone adatom": {"PBEsol": 0.1, "r²SCAN+rVV10": 0.08, "RPBE": 0.07}, "energy per atom over the bulk metal": {"PBEsol": -0.74, "r²SCAN+rVV10": -0.84, "RPBE": -0.52}, "binding per atom, against free atoms": {"PBEsol": 4.55, "r²SCAN+rVV10": 4.58, "RPBE": 3.68}, "binding against two clusters, of 2 and 2 atoms": {"PBEsol": 0.67, "r²SCAN+rVV10": 0.57, "RPBE": 0.55}}, "agreement_on_the_sign": {"heaped less flat, for the whole cluster (positive if flat is lower)": "all 3 methods agree", "binding per atom, against lone adatoms": "too close to tell, as a value is within 0.04 eV of zero"}, "structures_in_PBEsol": {"surface_cell_ang": [[12.1, 0.0], [0.0, 12.1]], "flat": {"shape": "planar", "raised_atoms": 0, "distances_between_neighbours_ang": [2.93, 2.95, 2.99], "each_atom's_nearest_in_the_slab_ang": ["W 2.64, W 2.64, W 2.67, W 2.76", "N 1.94", "W 2.65, W 2.66, W 2.67, W 2.75", "W 2.64, W 2.65, W 2.69, W 2.75"], "heights_over_the_clean_slab's_highest_atom_but_H_ang": [1.36, 1.54, 1.36, 1.37], "largest_move_of_a_slab_atom_but_H_ang": 0.41, "bader_charge_e": 3.05, "atoms'_Hirshfeld_moments_muB": [0.0, 0.0, 0.0, 0.0], "moment_of_the_cell_muB": 0.0, "work_function_eV": 4.08, "binding_within_the_cluster_lifted_off_and_frozen_eV": 5.2, "binding_of_that_frozen_cluster_to_the_slab_eV": 13.0, "distance_to_its_periodic_image_ang": 6.2, "atoms_from_its_middle_ang": ["Al 0.03 -2.22 -0.05", "Al 0.00 0.77 0.13", "Al 2.92 0.69 -0.04", "Al -2.95 0.76 -0.04"], "nearest_slab_atoms_ang": ["N 0.02 0.76 -1.81", "W -1.71 -0.97 -1.59", "W 1.46 -3.77 -1.64", "W 1.64 2.40 -1.61", "W -4.44 2.26 -1.63", "W 4.46 -0.76 -1.64", "W 1.49 -0.78 -1.76", "W -1.50 2.23 -1.76", "W 4.53 2.21 -1.69", "W -4.57 -0.72 -1.71", "W -1.47 -3.83 -1.70", "W -3.07 0.70 -3.42", "W 3.07 0.81 -3.42", "N -3.05 3.84 -1.43", "W -0.07 -2.35 -3.43"]}, "heaped": {"shape": "three-dimensional", "raised_atoms": 1, "distances_between_neighbours_ang": [2.56, 2.56, 2.71, 3.04, 3.04], "each_atom's_nearest_in_the_slab_ang": ["N 1.99", "W 2.71, W 2.72, W 2.75, W 2.86", "W 2.71, W 2.72, W 2.75, W 2.86", "W 3.18"], "heights_over_the_clean_slab's_highest_atom_but_H_ang": [1.6, 1.5, 1.5, 2.97], "largest_move_of_a_slab_atom_but_H_ang": 0.39, "bader_charge_e": 1.95, "atoms'_Hirshfeld_moments_muB": [0.0, 0.0, 0.0, 0.0], "moment_of_the_cell_muB": 0.0, "work_function_eV": 4.33, "binding_within_the_cluster_lifted_off_and_frozen_eV": 6.37, "binding_of_that_frozen_cluster_to_the_slab_eV": 10.25, "distance_to_its_periodic_image_ang": 9.1, "atoms_from_its_middle_ang": ["Al -1.19 -1.19 -0.29", "Al 1.84 -1.12 -0.39", "Al -1.12 1.84 -0.39", "Al 0.47 0.46 1.08"], "nearest_slab_atoms_ang": ["N -1.09 -1.09 -2.28", "W -2.55 3.37 -2.11", "W 3.37 -2.55 -2.11", "W 0.56 0.56 -2.10", "W -2.58 0.44 -2.25", "W 0.44 -2.58 -2.25", "W -2.69 -2.69 -2.10", "W 0.39 3.45 -2.21", "W 3.45 0.39 -2.21"]}}, "lone_adatom": {"binding_against_the_free_atom_eV": {"PBEsol": 4.51, "r²SCAN+rVV10": 4.51, "RPBE": 3.63}, "in_PBEsol": {"each_atom's_nearest_in_the_slab_ang": ["W 2.65, W 2.65, W 2.69, W 2.69"], "heights_over_the_clean_slab's_highest_atom_but_H_ang": [1.36], "largest_move_of_a_slab_atom_but_H_ang": 0.09, "bader_charge_e": 0.77, "atoms'_Hirshfeld_moments_muB": [0.0], "moment_of_the_cell_muB": 0.0, "work_function_eV": 4.12}}, "free_atom's_unpaired_electrons": {"PBEsol": 1.0, "r²SCAN+rVV10": 1.0, "RPBE": 1.0}, "bulk_metal_cohesive_energy_eV": {"PBEsol": 3.81, "r²SCAN+rVV10": 3.74, "RPBE": 3.16}, "clean_slab_in_PBEsol": {"work_function_eV": 4.0}, "other_runs": "Those of the lone adatom, the clean slab and the other references are in this pair's record of two atoms, and each smaller cluster's in its own.", "notes_on_the_results": {"doubts": ["The program questioned the state or energy of the flat cluster of 3 in r²SCAN+rVV10 (unconfirmed_state) and the flat cluster in r²SCAN+rVV10 (unconfirmed_state).", "The clean slab is magnetic in r²SCAN+rVV10, which may be an artefact, and the energies there include whatever of that magnetism the metal quenches."]}, "run_times": ["relaxations with a learned potential, and not DFT, 4 runs (100 atoms): 2 to 14 s each on one shared H100.", "search for a cluster's structures on the learned potential PET-MAD-S v1.6.0 (100 atoms): 474 s on 8 vCPUs (AMD EPYC).", "search for a cluster's structures on the learned potential PET-OMat-S v1.0.0 (100 atoms): 504 s on 8 vCPUs (AMD EPYC).", "PBEsol points of a first look at a cluster, in the DFT code, 5 runs (100 atoms): 79 to 218 s each on 8 vCPUs (AMD EPYC, AMD EPYC 9755, Intel Xeon).", "PBEsol points of a first look at a cluster (first steps chosen on PET-OMat-S v1.0.0, corrected to them), in the DFT code, 5 runs (100 atoms): 76 to 196 s each on 8 vCPUs (AMD EPYC, AMD EPYC 9755).", "PBEsol points of a first look at a cluster (first steps chosen on PET-MAD-S v1.6.0, corrected to them), in the DFT code, 3 runs (100 atoms): 85 to 289 s each on 8 vCPUs (AMD EPYC, AMD EPYC 9755, Intel Xeon).", "PBEsol points that relax a cluster (first steps chosen on PET-OMat-S v1.0.0, corrected to them), in the DFT code, 2 runs (100 atoms): 121 to 268 s each on 8 vCPUs (AMD EPYC 9755, Intel Xeon).", "PBEsol points that relax a cluster (first steps chosen on PET-MAD-S v1.6.0, corrected to them), in the DFT code (100 atoms): 112 s on 8 vCPUs (AMD EPYC).", "PBEsol points that relax a cluster, with the search for lower states (first steps chosen on PET-OMat-S v1.0.0, corrected to them), in the DFT code (100 atoms): 381 s on 32 vCPUs (Intel Xeon).", "PBEsol points that relax a cluster, with the search for lower states (first steps chosen on PET-MAD-S v1.6.0, corrected to them), in the DFT code (100 atoms): 317 s on 32 vCPUs (Intel Xeon).", "r²SCAN+rVV10 points that relax a cluster, with the search for lower states (first steps chosen on PET-OMat-S v1.0.0, corrected to them), in the DFT code (100 atoms): 5,194 s on 32 vCPUs (Intel Xeon).", "RPBE points that relax a cluster, with the search for lower states (first steps chosen on PET-OMat-S v1.0.0, corrected to them), in the DFT code (100 atoms): 553 s on 32 vCPUs (Intel Xeon).", "PBEsol single points of a cluster lifted off its slab, with the search for lower states, in the DFT code, 2 runs (4 atoms): 61 to 116 s each on 8 vCPUs (AMD EPYC 9755).", "r²SCAN+rVV10 points that relax a cluster, with the search for lower states (first steps chosen on PET-MAD-S v1.6.0, corrected to them), in the DFT code (100 atoms): 2,250 s on 32 vCPUs (AMD EPYC 9755).", "RPBE points that relax a cluster, with the search for lower states (first steps chosen on PET-MAD-S v1.6.0, corrected to them), in the DFT code (100 atoms): 755 s on 32 vCPUs (AMD EPYC 9755)."]}